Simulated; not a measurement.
{"material": "C2/c Y₂SiO₅(11-1) on I4₁22 CdAs₂(100)", "family": "junctions of semiconductors and insulators", "design": {"substrate": "CdAs2", "film": "Y2SiO5", "fit": 1}, "method": "One abrupt interface between two stoichiometric slabs in vacuum, at 0 K, with the film strained to the substrate. Indices are on the axes of each space group's standard setting. Each crystal was relaxed beforehand in r²SCAN+rVV10 in VASP. The learned potential PET-MAD ranked its faces and endings, and with D3 chose the arrangement, and but for magnetic metals and some other magnets set the film's thinning and inner displacements and each slab's far face, which DFT holds as they are. r²SCAN+rVV10 in our DFT code (PAW, 480 eV, dipole correction) relaxed up to 6 Å on each side of the interface, and the same atoms of each slab alone, for up to three pairs of endings. The values are those of the pair with the highest work of separation less the cost of its two cuts, which is the potential's less what the bare slabs gain in DFT. Band edges are those of the unstrained bulk crystals in HSE06, plus any spin–orbit shift from r²SCAN in VASP, lined up by the atoms' potentials in each slab's middle, and followed to the interface along any field there.", "check_against_measurements": {"summary": "The valence offsets were compared with published measurements on 103 pairs, whatever face was measured, and the conduction offsets on 40, many of them derived from measured gaps. They were 0.91 and 0.93 eV off (root mean square). Half of the valence offsets were within 0.38 eV, but 19 missed by over 1 eV, and the worst by 3.9 eV. Sorted afterwards, those with a face that is said to be made neutral by a partly filled plane, or with a warning of a field, did no better than predicting no change, and those with a gap of over 6 eV were about 1.2 eV off. The work and the dipole are unchecked. About a fifth of the library was added after this comparison: most of its magnets, ordered alloys and semimetals, every crystal of over 24 atoms, and those with Pr, Nd or a noble gas.", "properties": {"valence offset": {"bar": "missed, with a mean error in a change of 0.92 eV, against a bar of 0.35 and 1.76 for predicting no change", "least_change_taken_as_resolved": "0.95 eV"}, "conduction offset": {"bar": "missed, with a mean error in a change of 0.70 eV, against a bar of 0.35 and 1.42 for predicting no change", "least_change_taken_as_resolved": "0.95 eV"}}}, "known_limit": "Our DFT code often warns that a k-mesh, which is shifted off Γ, lacks the crystal's symmetry. For 107 bulk crystals with that warning, the HSE06 gaps were within 0.1 eV of VASP's. Its effect on the slabs is untested.", "warnings": ["Only those faces of Y₂SiO₅ that have small cells were tried, so it may have one of lower energy.", "Nothing tests how far the two crystals would react in time, or whether this interface could be grown. Other faces, endings or oxygen contents can give very different values."], "caution": "Some of these results are doubtful; see the notes after them.", "substrate": {"formula": "CdAs2", "space_group": "I4_122", "lattice_lengths_A": [7.997, 7.997, 4.701], "face": "(100)", "cells_in_the_ending": 1, "outer_planes_before_relaxing": "Cd, As at 0.5 Å, As₂ at 2.0 Å (the cut goes through a plane of Cd₂, and leaves it partly filled, with Cd)", "on_the_relaxed_bare_face": "each element's outermost atom lies at a depth of 0.0 Å for Cd and 0.1 Å for As", "hse06_gap_eV": 0.91, "r2scan_rvv10_gap_without_spin_orbit_coupling_eV": 0.6, "spin_orbit_coupling_included": true, "bare_ionisation_energy_eV": 4.5, "bare_electron_affinity_eV": 3.59}, "film": {"formula": "Y2SiO5", "space_group": "C2/c", "lattice_lengths_A": [14.412, 6.704, 10.377], "face": "(11-1)", "cells_in_the_ending": 1, "outer_planes_before_relaxing": "YO₂, YSiO₃ at 0.9 Å, Y₂O at 1.6 Å, O₂ at 2.1 Å (the cut goes through a plane of YO₃, and leaves it partly filled, with YO₂)", "on_the_relaxed_bare_face": "each element's outermost atom lies at a depth of 0.0 Å for O, 0.3 Å for Y and 1.0 Å for Si", "note": "The lattice lengths are the unstrained crystal's, and the bare levels the strained film's.", "hse06_gap_eV": 6.56, "r2scan_rvv10_gap_without_spin_orbit_coupling_eV": 5.42, "spin_orbit_coupling_included": true, "bare_ionisation_energy_eV": 6.92, "bare_electron_affinity_eV": 0.36}, "fit": "1 cell of Y₂SiO₅(11-1) on 2 of CdAs₂(100), with [1-10] along [010], in 75.2 Å² and 200 atoms; the film is strained by +0.8% and −1.6% in the plane and +0.2% along its normal", "values": {"valence_offset_eV": -3.59, "conduction_offset_eV": 2.06, "work_of_separation_J_per_m2": 0.73, "shortest_distance_across_A": 2.2, "interface_dipole_eV": -1.17, "alignment": "straddling (type I), with the lower conduction edge in CdAs₂ and the higher valence edge in CdAs₂"}, "standard_errors": {}, "definitions": {"valence_offset_eV": "The film's valence edge less the substrate's.", "conduction_offset_eV": "The film's conduction edge less the substrate's.", "work_of_separation_J_per_m2": "The energy to part the interface into two relaxed slabs, with the film still strained.", "shortest_distance_across_A": "The shortest distance between an atom of the substrate and one of the film.", "interface_dipole_eV": "How far joining raises the film's levels against the substrate's, from where a common vacuum level puts them."}, "search": ["the learned potential PET-MAD, with D3's dispersion, relaxed 32 placings, and has a work of separation of 0.81 J/m² for this one", "CdAs₂ ends, before relaxing and in one cell of its face, in Cd, As at 0.5 Å, As₂ at 2.0 Å (the cut goes through a plane of Cd₂, and leaves it partly filled, with Cd)", "Y₂SiO₅ ends, before relaxing and in one cell of its face, in YO₂, YSiO₃ at 0.9 Å, Y₂O at 1.6 Å, O₂ at 2.1 Å (the cut goes through a plane of YO₃, and leaves it partly filled, with YO₂)"], "other_endings": [], "bonding": "shortest distance across 2.20 Å (O–Cd, the film's atom first); contacts within 1.17 times their covalent radii and 0.7 Å of both atoms' shortest: O–Cd 2.7 per nm² at 2.20–2.23 Å, Y–As 4.0 per nm² at 3.44–3.61 Å", "structure": {"cell_A": [[0.0, 7.997, 0.0], [-9.402, 0.0, 0.0], [0.0, 0.0, 60.48]], "symbols": "Cd As As As As Cd Cd As As As As Cd Cd As As As As Cd Cd As As As As Cd Cd As As As As Cd Cd As As As As Cd Cd As As As As Cd Cd As As As As Cd Cd As As As As Cd Cd As As As As Cd Cd As As As As Cd Cd As As As As Cd O O Y O O Y O Si O Y Y O O O Si O O Si O O O Y Y O Si O Y O O Y O O O O Y O O Y O Si O Y Y O O O Si O O Si O O O Y Y O Si O Y O O Y O O O O Y O O Y O Si O Y Y O O O Si O O Si O O O Y Y O Si O Y O O Y O O O O Y O O Y O Si O Y Y O O O Si O O Si O O O Y Y O Si O Y O O Y O O", "substrate_atoms": 72, "positions_from_the_learned_potential_A": [[-9.32, 0.51, 6.94], [-2.71, 2.21, 7.03], [-4.11, 3.61, 8.47], [-1.85, 0.55, 8.64], [-0.54, 2.1, 10.04], [-2.4, 4.06, 10.46], [-3.61, 0.09, 10.72], [-0.59, 5.99, 11.08], [-1.76, 7.51, 12.58], [-4.11, 4.48, 12.58], [-2.94, 6.0, 14.1], [-0.0, 0.0, 14.58], [-1.18, 4.0, 14.58], [-2.94, 2.0, 15.06], [-4.11, 3.51, 16.58], [-1.76, 0.48, 16.58], [-0.59, 2.0, 18.09], [-2.35, 4.0, 18.58], [-3.53, 0.0, 18.58], [-0.59, 6.0, 19.06], [-1.76, 7.51, 20.58], [-4.11, 4.48, 20.58], [-2.94, 6.0, 22.09], [-0.0, 0.0, 22.58], [-1.18, 4.0, 22.58], [-2.94, 2.0, 23.06], [-4.11, 3.51, 24.58], [-1.76, 0.48, 24.58], [-0.61, 2.03, 26.08], [-2.38, 4.09, 26.56], [-3.42, 0.03, 26.79], [-0.73, 6.17, 27.06], [-1.75, 7.45, 28.92], [-4.18, 4.37, 28.63], [-2.83, 5.68, 30.22], [-0.81, 3.8, 29.94], [-4.62, 0.51, 6.94], [-7.41, 2.21, 7.03], [-8.81, 3.61, 8.47], [-6.55, 0.55, 8.64], [-5.24, 2.1, 10.04], [-7.1, 4.06, 10.46], [-8.31, 0.09, 10.72], [-5.29, 5.99, 11.08], [-6.46, 7.51, 12.58], [-8.81, 4.48, 12.58], [-7.64, 6.0, 14.1], [-4.7, 0.0, 14.58], [-5.88, 4.0, 14.58], [-7.64, 2.0, 15.06], [-8.81, 3.51, 16.58], [-6.46, 0.48, 16.58], [-5.29, 2.0, 18.09], [-7.05, 4.0, 18.58], [-8.23, 0.0, 18.58], [-5.29, 6.0, 19.06], [-6.46, 7.51, 20.58], [-8.81, 4.48, 20.58], [-7.64, 6.0, 22.09], [-4.7, 0.0, 22.58], [-5.88, 4.0, 22.58], [-7.64, 2.0, 23.06], [-8.81, 3.51, 24.58], [-6.46, 0.48, 24.58], [-5.24, 1.96, 26.07], [-6.84, 4.11, 26.3], [-8.22, 0.09, 26.63], [-5.23, 6.06, 27.16], [-6.47, 7.63, 28.55], [-8.63, 4.64, 28.2], [-7.92, 6.2, 29.87], [-5.86, 5.05, 30.77], [-8.62, 7.38, 53.54], [-3.71, 2.08, 53.36], [-6.58, 6.86, 53.21], [-1.17, 2.85, 52.39], [-1.58, 0.39, 52.74], [-8.77, 1.51, 52.66], [-4.92, 5.47, 52.73], [-2.4, 1.76, 52.49], [-6.54, 0.75, 52.31], [-0.61, 6.61, 51.93], [-5.23, 2.51, 51.86], [-7.47, 3.37, 51.88], [-7.44, 6.04, 51.39], [-2.53, 5.63, 51.39], [-4.15, 5.64, 51.33], [-3.03, 1.81, 50.95], [-8.92, 0.38, 50.81], [-7.88, 4.55, 50.84], [-0.07, 4.79, 50.6], [-4.44, 4.24, 50.46], [-4.66, 6.95, 50.49], [-6.74, 7.76, 49.96], [-2.02, 3.73, 50.07], [-5.59, 1.61, 49.78], [-0.15, 0.73, 49.33], [-7.24, 4.37, 49.36], [-3.6, 0.59, 49.2], [-0.39, 2.3, 49.15], [-1.48, 7.81, 49.18], [-5.38, 3.45, 48.54], [-8.39, 0.07, 48.4], [-3.34, 2.58, 48.27], [-1.54, 4.69, 48.05], [-5.9, 7.2, 47.9], [-8.84, 3.87, 47.81], [-3.4, 7.48, 47.19], [-4.48, 5.01, 47.19], [-1.28, 6.71, 47.17], [-7.02, 2.75, 47.09], [-4.73, 6.58, 46.95], [-8.73, 5.71, 46.59], [-2.82, 3.6, 46.39], [-7.55, 7.56, 46.33], [-0.27, 0.41, 46.04], [-0.39, 3.11, 45.87], [-4.81, 2.66, 45.68], [-6.42, 2.74, 45.57], [-5.29, 6.89, 45.43], [-1.91, 5.53, 45.31], [-0.78, 1.67, 45.17], [-2.39, 1.76, 45.07], [-6.81, 1.3, 44.88], [-6.93, 4.0, 44.71], [-9.05, 4.85, 44.41], [-4.38, 0.82, 44.36], [-7.88, 6.7, 44.15], [-2.47, 5.83, 43.8], [-0.18, 1.67, 43.66], [-5.92, 5.71, 43.57], [-2.72, 7.41, 43.56], [-3.8, 4.94, 43.56], [-7.76, 0.55, 42.94], [-1.3, 5.22, 42.85], [-5.66, 7.72, 42.7], [-3.89, 1.82, 42.45], [-8.25, 4.32, 42.29], [-1.79, 1.0, 42.2], [-5.75, 4.6, 41.58], [-6.83, 2.14, 41.58], [-3.63, 3.84, 41.57], [-9.37, 7.88, 41.48], [-7.08, 3.71, 41.35], [-1.67, 2.84, 40.99], [-5.17, 0.73, 40.79], [-0.5, 4.69, 40.73], [-2.62, 5.54, 40.43], [-2.74, 0.24, 40.27], [-7.15, 7.79, 40.08], [-8.77, 7.87, 39.97], [-7.64, 4.02, 39.83], [-4.26, 2.65, 39.71], [-3.13, 6.8, 39.57], [-4.74, 6.88, 39.46], [-9.16, 6.43, 39.27], [-9.28, 1.13, 39.1], [-2.0, 1.98, 38.81], [-6.73, 5.94, 38.75], [-0.82, 3.83, 38.55], [-4.81, 2.96, 38.19], [-2.53, 6.79, 38.06], [-8.27, 2.84, 37.97], [-5.07, 4.54, 37.95], [-6.15, 2.06, 37.96], [-0.71, 5.68, 37.34], [-3.64, 2.35, 37.25], [-8.01, 4.85, 37.09], [-6.2, 6.96, 36.84], [-1.13, 1.51, 36.7], [-4.15, 6.1, 36.62], [-8.07, 1.76, 35.86], [-9.15, 7.26, 36.01], [-5.91, 0.97, 35.98], [-2.32, 5.13, 35.81], [-9.4, 0.82, 35.76], [-3.91, 7.96, 35.37], [-7.53, 5.85, 35.12], [-2.78, 1.83, 35.17], [-4.87, 2.6, 34.68], [-5.05, 5.32, 34.62], [-0.09, 4.68, 34.6], [-1.65, 4.99, 34.34], [-0.64, 1.1, 34.26], [-6.46, 7.82, 34.21], [-5.42, 3.9, 33.88], [-7.04, 3.94, 33.82], [-2.2, 3.56, 33.72], [-2.0, 6.26, 33.38], [-4.19, 7.12, 33.3], [-8.88, 2.85, 33.35], [-2.96, 0.85, 32.73], [-7.17, 7.74, 32.73], [-4.82, 3.93, 32.36], [-0.76, 7.95, 32.31], [-7.95, 1.1, 32.31], [-8.4, 6.7, 32.99], [-2.99, 2.76, 31.86], [-5.88, 7.22, 31.88], [-0.84, 2.37, 31.58]], "relaxed_positions_A": [[-9.32, 0.51, 6.94], [-2.71, 2.21, 7.03], [-4.11, 3.61, 8.47], [-1.85, 0.55, 8.64], [-0.54, 2.1, 10.04], [-2.4, 4.06, 10.46], [-3.61, 0.09, 10.72], [-0.59, 5.99, 11.08], [-1.76, 7.51, 12.58], [-4.11, 4.48, 12.58], [-2.94, 6.0, 14.1], [0.0, 0.0, 14.58], [-1.18, 4.0, 14.58], [-2.94, 2.0, 15.06], [-4.11, 3.51, 16.58], [-1.76, 0.48, 16.58], [-0.59, 2.0, 18.09], [-2.35, 4.0, 18.58], [-3.53, 0.0, 18.58], [-0.59, 6.0, 19.06], [-1.76, 7.51, 20.58], [-4.11, 4.48, 20.58], [-2.94, 6.0, 22.09], [0.0, 0.0, 22.58], [-1.18, 4.0, 22.58], [-2.94, 2.0, 23.06], [-4.11, 3.51, 24.58], [-1.76, 0.48, 24.58], [-0.61, 2.03, 26.09], [-2.37, 4.11, 26.52], [-3.42, 0.03, 26.77], [-0.71, 6.17, 27.02], [-1.73, 7.47, 28.86], [-4.13, 4.35, 28.65], [-2.84, 5.77, 30.22], [-0.85, 3.89, 29.97], [-4.62, 0.51, 6.94], [-7.41, 2.21, 7.03], [-8.81, 3.61, 8.47], [-6.55, 0.55, 8.64], [-5.24, 2.1, 10.04], [-7.1, 4.06, 10.46], [-8.31, 0.09, 10.72], [-5.29, 5.99, 11.08], [-6.46, 7.51, 12.58], [-8.81, 4.48, 12.58], [-7.64, 6.0, 14.1], [-4.7, 0.0, 14.58], [-5.88, 4.0, 14.58], [-7.64, 2.0, 15.06], [-8.81, 3.51, 16.58], [-6.46, 0.48, 16.58], [-5.29, 2.0, 18.09], [-7.05, 4.0, 18.58], [-8.23, 0.0, 18.58], [-5.29, 6.0, 19.06], [-6.46, 7.51, 20.58], [-8.81, 4.48, 20.58], [-7.64, 6.0, 22.09], [-4.7, 0.0, 22.58], [-5.88, 4.0, 22.58], [-7.64, 2.0, 23.06], [-8.81, 3.51, 24.58], [-6.46, 0.48, 24.58], [-5.24, 1.96, 26.09], [-6.84, 4.11, 26.28], [-8.18, 0.13, 26.69], [-5.24, 6.05, 27.19], [-6.43, 7.64, 28.62], [-8.64, 4.62, 28.2], [-7.96, 6.19, 29.88], [-5.9, 4.99, 30.71], [-8.64, 7.37, 53.52], [-3.73, 2.07, 53.34], [-6.6, 6.85, 53.19], [-1.19, 2.84, 52.37], [-1.6, 0.38, 52.72], [-8.79, 1.5, 52.64], [-4.94, 5.46, 52.71], [-2.41, 1.75, 52.47], [-6.56, 0.74, 52.29], [-0.63, 6.6, 51.91], [-5.25, 2.5, 51.84], [-7.49, 3.36, 51.86], [-7.46, 6.04, 51.37], [-2.54, 5.62, 51.37], [-4.17, 5.63, 51.3], [-3.05, 1.8, 50.93], [-8.94, 0.37, 50.79], [-7.9, 4.54, 50.82], [-0.09, 4.78, 50.58], [-4.45, 4.23, 50.44], [-4.68, 6.94, 50.47], [-6.75, 7.75, 49.94], [-2.04, 3.72, 50.05], [-5.61, 1.6, 49.75], [-0.17, 0.72, 49.31], [-7.26, 4.36, 49.34], [-3.62, 0.58, 49.18], [-0.4, 2.29, 49.13], [-1.5, 7.8, 49.16], [-5.4, 3.44, 48.52], [-8.41, 0.06, 48.37], [-3.36, 2.57, 48.25], [-1.56, 4.68, 48.03], [-5.92, 7.19, 47.87], [-8.86, 3.86, 47.79], [-3.42, 7.47, 47.16], [-4.5, 5.0, 47.17], [-1.3, 6.7, 47.15], [-7.04, 2.74, 47.07], [-4.75, 6.57, 46.93], [-8.75, 5.7, 46.57], [-2.84, 3.59, 46.37], [-7.57, 7.55, 46.31], [-0.29, 0.4, 46.02], [-0.41, 3.1, 45.85], [-4.82, 2.65, 45.66], [-6.44, 2.73, 45.55], [-5.31, 6.88, 45.41], [-1.93, 5.52, 45.29], [-0.8, 1.66, 45.15], [-2.41, 1.74, 45.04], [-6.83, 1.3, 44.86], [-6.95, 3.99, 44.69], [-9.07, 4.84, 44.39], [-4.4, 0.81, 44.33], [-7.89, 6.69, 44.13], [-2.48, 5.82, 43.77], [-0.2, 1.66, 43.64], [-5.94, 5.7, 43.55], [-2.74, 7.4, 43.53], [-3.82, 4.93, 43.54], [-7.78, 0.54, 42.92], [-1.31, 5.21, 42.83], [-5.68, 7.71, 42.68], [-3.9, 1.81, 42.43], [-8.27, 4.31, 42.27], [-1.81, 0.99, 42.18], [-5.77, 4.59, 41.56], [-6.85, 2.13, 41.56], [-3.65, 3.83, 41.55], [-9.39, 7.87, 41.46], [-7.1, 3.7, 41.33], [-1.69, 2.83, 40.97], [-5.19, 0.72, 40.76], [-0.52, 4.68, 40.71], [-2.64, 5.53, 40.41], [-2.76, 0.23, 40.24], [-7.17, 7.78, 40.06], [-8.79, 7.86, 39.95], [-7.66, 4.01, 39.81], [-4.28, 2.64, 39.69], [-3.15, 6.79, 39.55], [-4.76, 6.87, 39.44], [-9.18, 6.42, 39.25], [-9.29, 1.12, 39.08], [-2.02, 1.97, 38.79], [-6.75, 5.93, 38.73], [-0.84, 3.82, 38.53], [-4.83, 2.95, 38.17], [-2.55, 6.78, 38.03], [-8.29, 2.83, 37.95], [-5.09, 4.53, 37.93], [-6.17, 2.05, 37.94], [-0.72, 5.67, 37.32], [-3.66, 2.34, 37.23], [-8.03, 4.84, 37.07], [-6.22, 6.95, 36.84], [-1.16, 1.49, 36.69], [-4.17, 6.1, 36.59], [-8.09, 1.73, 35.88], [-9.18, 7.25, 36.0], [-5.93, 0.96, 35.96], [-2.35, 5.1, 35.81], [-9.43, 0.81, 35.75], [-3.94, 7.95, 35.35], [-7.56, 5.85, 35.09], [-2.81, 1.82, 35.13], [-4.9, 2.59, 34.66], [-5.1, 5.31, 34.62], [-0.11, 4.66, 34.59], [-1.69, 4.97, 34.33], [-0.66, 1.11, 34.25], [-6.48, 7.81, 34.2], [-5.45, 3.89, 33.87], [-7.07, 3.92, 33.81], [-2.22, 3.55, 33.68], [-2.03, 6.26, 33.39], [-4.23, 7.1, 33.27], [-8.93, 2.87, 33.29], [-3.0, 0.85, 32.76], [-7.2, 7.74, 32.72], [-4.82, 3.96, 32.36], [-0.79, 7.94, 32.29], [-7.99, 1.1, 32.31], [-8.43, 6.7, 33.0], [-3.05, 2.73, 31.82], [-5.92, 7.21, 31.86], [-0.91, 2.36, 31.55]], "largest_force_eV_per_A": 0.047}, "notes_on_the_results": {"warnings": ["CdAs₂'s bare levels, and so the dipole, are those of its partly filled plane, and may be far from a real surface's. So may the line-up, where the crystals hardly bond.", "Y₂SiO₅'s bare levels, and so the dipole, are those of its partly filled plane, and may be far from a real surface's. So may the line-up, where the crystals hardly bond."]}, "run_times": ["structure search with the learned potential PET-MAD and D3 (200 atoms): 662 s on 16 vCPUs (AMD EPYC).", "r²SCAN+rVV10 potentials and edges of a bulk crystal in our DFT code, 2 runs (6 to 32 atoms): 7 to 22 s each on 16 vCPUs (AMD EPYC, Intel Xeon).", "HSE06 band edges of a bulk crystal in our DFT code (6 atoms): 24 s on 16 vCPUs (AMD EPYC).", "HSE06 band edges of a bulk crystal in our DFT code (32 atoms): 7 s on 60 vCPUs (AMD EPYC).", "r²SCAN+rVV10 relaxation of a slab in our DFT code, 3 runs (72 to 200 atoms): 141 to 1,197 s each on 16 vCPUs (AMD EPYC).", "r²SCAN+rVV10 single point of a slab in our DFT code, 3 runs (72 to 200 atoms): 68 to 324 s each on 16 vCPUs (AMD EPYC, Intel Xeon)."]}